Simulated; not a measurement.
{"formula": "Ra2MnZn2As2O2", "space_group": "I4/mmm", "property": "magnetocrystalline anisotropy and orbital moments", "method": {"name": "r²SCAN with spin–orbit coupling, in the projected form, by second variation, summed by tetrahedra", "program": "dft", "known_error": "On 20 ferromagnetic metals in our tests, given their measured structures and orders, it had the measured easy direction for 16 and the anisotropy constant within a factor of two for 10, but another order can reverse its sign. r²SCAN has no unique form for spins that can tilt. On 60 random magnets with small cells, in the DFT code but with smearing, older PAW data and coarser k-meshes, the spin–orbit part in its multicollinear form, which we trust less, differed from the projected form's by a median of 21%, and had the other sign for 6. In the projected form, second variation came within 10% of self-consistent runs for 56 of the 58 of those that had both."}, "notes": ["These values belong to the calculated collinear order, which may well not be the real one, and another order would have others.", "The anisotropy is for 0 K, and includes the dipolar energy.", "The remaining notes are on the crystal's structure and ground state.", "Nearly all the compounds of Ra from which the hull is built are copies of like elements' compounds, so a missing competing phase is likelier than usual.", "r²SCAN can give a metal moments that are too large, or that the real one lacks, and can choose the wrong order."], "caution": "The crystal's structure or ground state is in some doubt; see the notes after the results.", "structure": {"cell": {"a": 4.264, "c": 20.195}, "sites": [["Ra", "4e", 0, 0, 0.4073], ["Mn", "2a", 0, 0, 0], ["Zn", "4d", 0, 0.5, 0.25], ["As", "4e", 0, 0, 0.1786], ["O", "4c", 0, 0.5, 0]], "relaxed_in": "r²SCAN", "starting_structure": "a guess, made by putting other elements into another crystal's structure, with its cell estimated from like compounds, by learned potentials and a fit to DFT's volumes"}, "values": {"anisotropy_constant_MJ_per_m3": -0.12, "anisotropy_energy_meV_per_magnetic_atom": -0.14, "easy_plane_at_right_angles_to": "c", "direction_is_clear_of_the_k_point_error": true}, "ground_state": {"method": "r²SCAN", "program": "dft", "energy_above_hull_meV_per_atom": 9, "magnetic_order": "antiferromagnetic", "kind_of_order_is_decided_in_this_method": false}, "notes_on_the_results": {"notes": ["In the calculated order, spins are parallel out to 9.54 Å, and opposed in all of the Mn–Mn pairs at 10.54 Å and in none at 12.06 Å. The real crystal's pattern can be another.", "Spin–orbit coupling is added to the collinear state by second variation. In r²SCAN the spin moments within atomic spheres are Mn ±4.03, O ±0.07 μB.", "The spins lie in the plane at right angles to c. Along c they cost 0.136 meV per magnetic atom more, so K = −0.119 MJ/m³, to within about 0.001 from the k-points and how they are summed.", "In meV per magnetic atom, the energy along a less that along c is made of −0.008 from spin–orbit coupling in second variation with smearing, −0.003 from removing the smearing and −0.126 from the dipolar fields between the atoms (without a sample's shape). Half the change in each element's spin–orbit energy is Ra −0.002, Mn −0.024, Zn +0.002, As −0.007, O +0.017. That splits what two elements cause together equally between them, and would add up to the first part if second order were exact. Here the shares add up to −0.014, which is far from it, so they are at best a rough guide to which element causes the anisotropy.", "Orbital moments projected on orthogonalised (Löwdin) atomic orbitals are all under 0.002 μB.", "The dipolar part is summed over the spin density of the run without spin–orbit coupling. It leaves out each atom's field on itself, taking an atom to be all the points that lie nearest to it. With touching spheres as the atoms, it would be −0.092 meV per magnetic atom, in place of −0.126.", "In its projected form, r²SCAN sees the spin density only along the direction that is being tested, so a tilt of the spins away from that direction has no exchange field.", "By the DFT code's own check, second variation's spin–orbit part may be off even in sign, through terms of higher order in the coupling or too coarse a k-mesh.", "The finest k-mesh has 784 points. The directions' energies are summed on it by tetrahedra, which have no smearing but converge more slowly with the k-mesh. The density, the spin and orbital moments and the elements' shares have a Gaussian smearing of 0.1 eV. The PAW data and the cutoff, of 594 eV, are the defaults of the DFT code.", "The remaining notes are on the crystal's structure and ground state.", "The magnetic order is undecided, since the lowest states are too close to rank with confidence."]}, "run_times": {"this_property": ["r²SCAN single point (18 atoms, 98 k-points, spin-polarised): 15 s on 8 vCPUs (Intel Xeon).", "NumPy and SciPy, dipolar sum over the spin density: 8 s on 8 vCPUs (Intel Xeon).", "r²SCAN single point with force-theorem magnetic anisotropy, continued from the converged state, 2 runs (18 atoms, 98 k-points, spin-polarised): 78 s and 3.5 min (784-point k-mesh for the non-self-consistent bands) on 8 vCPUs (Intel Xeon).", "Together these used 42 vCPU-minutes."]}}